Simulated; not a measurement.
{"formula": "Hf6BBi2", "space_group": "P-62m", "property": "Bader charges", "method": {"name": "r²SCAN, with Bader's analysis of the density", "program": "our DFT code", "known_error": "In our tests on over 100 crystals, our DFT code's and VASP's mean charges of an element differed by 0.01 e in the median, and by about 0.3 e at most, in perchlorates, where our DFT code's match a calculation with all the electrons."}, "notes": ["A Bader charge is not an oxidation state: in a salt it's usually smaller, and in an alloy it also counts how the atoms share the space.", "Our own script averages the atoms' charges, and gives any maximum of the density on a bond between two like atoms of a non-metal or metalloid to those atoms.", "Electrons between the atoms, as in an electride, count as an atom's unless the density has a maximum there.", "The values leave out spin–orbit coupling."], "structure": {"cell": {"a": 7.551, "c": 3.746}, "sites": [["Hf", "3f", 0.3791, 0, 0], ["Hf", "3g", 0.7743, 0, 0.5], ["B", "1a", 0, 0, 0], ["Bi", "2d", "1/3", "2/3", 0.5]], "relaxed_in": "r²SCAN", "starting_structure": "a guess, made by putting other elements into a structure that a learned potential had relaxed, and scaling its cell"}, "values": {"mean_charges_e": {"Hf": 0.87, "B": -1.95, "Bi": -1.63}, "mean_basin_volumes_Å3": {"Hf": 18.0, "B": 16.1, "Bi": 30.5}}, "ground_state": {"method": "r²SCAN", "program": "our DFT code", "energy_above_hull_meV_per_atom": 0, "magnetic_order": "none"}, "run_times": {"this_property": ["Our DFT code, r²SCAN single point with Bader charges (9 atoms, 637 k-points): 43 s on 4 vCPUs (AMD EPYC)."]}}